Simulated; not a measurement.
{"series": "Ordered monolayers: R = octyl; bare Pt(111); 5.00 molecules per nm²", "what_changes": "the head", "about": "These values are gathered from the members' own records, and the series may have further members that aren't given here. A pair of members is compared in the methods that have both. The methods disagree on it if two put it in opposite orders, each by more than any stated margin, and it's otherwise too close to tell if one is within that margin. Signs are counted likewise. A percentage is null where the mean size is within the margin. Agreement between methods doesn't show that they're right.", "quantities": [{"quantity": "the energy of the equation, per molecule, in eV", "methods_and_checks": ["Plane-wave PAW DFT in VASP 6.6.1, at 0 K with no vibrations. rev-vdW-DF2 relaxed the structures, and r²SCAN+rVV10, optB88-vdW and BEEF-vdW are single points on those. These calculations missed our marks against measured monolayers, as their changes of work function are off by 69 to 87%, mostly too negative, and their energies are unchecked. A second, harder search of 55 random layers found a packing over 0.1 eV lower for 3 of them, by up to 0.3 eV (16%). It moved their changes of work function, which depend strongly on the packing, by about 0.14 eV (12%) on average, and by up to 1.6 eV."], "members": [{"member": "R–COOH → RCOO* + ½ H₂", "rev-vdW-DF2": -0.83, "r²SCAN+rVV10": -1.0, "optB88-vdW": -1.17, "BEEF-vdW": -0.33}, {"member": "R–C≡CH → RCC* + ½ H₂", "rev-vdW-DF2": -1.83, "r²SCAN+rVV10": -2.12, "optB88-vdW": -1.95}, {"member": "R–NH₂ → RNH₂*", "rev-vdW-DF2": -1.52, "r²SCAN+rVV10": -1.66, "optB88-vdW": -1.77, "BEEF-vdW": -0.93}, {"member": "R–OH → RO* + ½ H₂", "rev-vdW-DF2": -0.22, "r²SCAN+rVV10": -0.3, "optB88-vdW": -0.51, "BEEF-vdW": 0.28}, {"member": "R–PO(OH)₂ → RPO₃* + H₂", "rev-vdW-DF2": -0.38, "r²SCAN+rVV10": -0.63, "optB88-vdW": -0.72, "BEEF-vdW": 0.43}, {"member": "R–PO(OH)₂ → RPO₃H* + ½ H₂", "note": "One of the face's Pt has moved by 1.0 Å under the layer, and the values include that change of the face.", "rev-vdW-DF2": -1.39, "r²SCAN+rVV10": -1.66, "optB88-vdW": -1.81, "BEEF-vdW": -0.64}, {"member": "R–SH → RS* + ½ H₂", "rev-vdW-DF2": -2.0, "r²SCAN+rVV10": -2.17, "optB88-vdW": -2.19, "BEEF-vdW": -1.39}, {"member": "R–SO₃H → RSO₃* + ½ H₂", "note": "One of the face's Pt has moved by 1.0 Å under the layer, and the values include that change of the face.", "rev-vdW-DF2": -0.98, "r²SCAN+rVV10": -1.26, "optB88-vdW": -1.41, "BEEF-vdW": -0.37}]}, {"quantity": "the change of work function, in eV", "methods_and_checks": ["Plane-wave PAW DFT in VASP 6.6.1, at 0 K with no vibrations. rev-vdW-DF2 relaxed the structures, and r²SCAN+rVV10, optB88-vdW and BEEF-vdW are single points on those. These calculations missed our marks against measured monolayers, as their changes of work function are off by 69 to 87%, mostly too negative, and their energies are unchecked. A second, harder search of 55 random layers found a packing over 0.1 eV lower for 3 of them, by up to 0.3 eV (16%). It moved their changes of work function, which depend strongly on the packing, by about 0.14 eV (12%) on average, and by up to 1.6 eV."], "members": [{"member": "R–COOH → RCOO* + ½ H₂", "rev-vdW-DF2": -2.22, "r²SCAN+rVV10": -2.21, "optB88-vdW": -2.14, "BEEF-vdW": -2.02}, {"member": "R–C≡CH → RCC* + ½ H₂", "rev-vdW-DF2": -2.29, "r²SCAN+rVV10": -2.3, "optB88-vdW": -2.24}, {"member": "R–NH₂ → RNH₂*", "rev-vdW-DF2": -3.72, "r²SCAN+rVV10": -3.77, "optB88-vdW": -3.69, "BEEF-vdW": -3.64}, {"member": "R–OH → RO* + ½ H₂", "rev-vdW-DF2": -1.31, "r²SCAN+rVV10": -1.22, "optB88-vdW": -1.22, "BEEF-vdW": -1.08}, {"member": "R–PO(OH)₂ → RPO₃* + H₂", "rev-vdW-DF2": -1.78, "r²SCAN+rVV10": -1.64, "optB88-vdW": -1.7, "BEEF-vdW": -1.53}, {"member": "R–PO(OH)₂ → RPO₃H* + ½ H₂", "note": "One of the face's Pt has moved by 1.0 Å under the layer, and the values include that change of the face.", "rev-vdW-DF2": -2.33, "r²SCAN+rVV10": -2.26, "optB88-vdW": -2.27, "BEEF-vdW": -2.12}, {"member": "R–SH → RS* + ½ H₂", "rev-vdW-DF2": -2.37, "r²SCAN+rVV10": -2.34, "optB88-vdW": -2.31, "BEEF-vdW": -2.19}, {"member": "R–SO₃H → RSO₃* + ½ H₂", "note": "One of the face's Pt has moved by 1.0 Å under the layer, and the values include that change of the face.", "rev-vdW-DF2": -2.46, "r²SCAN+rVV10": -2.41, "optB88-vdW": -2.41, "BEEF-vdW": -2.23}]}]}